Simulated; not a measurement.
{"formula": "Ca2LaBiO6", "space_group": "P2_1/c", "property": "elastic stiffness", "method": {"name": "r²SCAN, from the stresses under strains of about 1% with the atoms relaxed, at 0 K", "program": "dft", "known_error": "In our tests of r²SCAN on semiconductors and insulators without moments, the bulk modulus was typically 6% from the measured one (167 crystals), and the shear modulus 4%, mostly too high (57)."}, "notes": ["The constants are the independent ones, in Voigt's notation, with x along a and y in the plane of a and b.", "The first three moduli are a polycrystal's, as Hill's means of Reuss's and Voigt's bounds, and they give the sound speeds and the Debye temperature. The hydrostatic bulk modulus is a single crystal's, in the limit of zero pressure. The minimum conductivity is Cahill's estimate of what vibrations alone would carry in the same solid fully disordered, at high temperature, and isn't the crystal's.", "An elastically stable crystal can still have unstable vibrations.", "The values leave out spin–orbit coupling.", "The remaining notes are on the crystal's structure and ground state.", "The gap in r²SCAN is typically 20 to 30% too narrow, by our tests."], "values": {"bulk_modulus_GPa": 117, "shear_modulus_GPa": 56.0, "young_modulus_GPa": 145, "poisson_ratio": 0.29, "elastically_stable": true, "elastic_constants_GPa": {"C11": 194, "C12": 89.3, "C13": 69.5, "C22": 230, "C23": 67.4, "C33": 184, "C44": 49.2, "C55": 52.2, "C66": 56.8, "C15": 6.4, "C25": 14.7, "C35": -12.8, "C46": 0.8}, "density_g_per_cm3": 5.89, "hydrostatic_bulk_modulus_GPa": 116, "bulk_modulus_bounds_GPa": [116, 118], "shear_modulus_bounds_GPa": [54.9, 57.1], "universal_anisotropy_index": 0.21, "bulk_over_shear_modulus": 2.09, "young_moduli_along_x_y_z_GPa": [147, 176, 146], "linear_compressibilities_along_x_y_z_per_TPa": [2.87, 2.2, 3.54], "longitudinal_sound_speed_km_per_s": 5.7, "transverse_sound_speed_km_per_s": 3.08, "mean_sound_speed_km_per_s": 3.44, "debye_temperature_K": 417, "minimum_lattice_thermal_conductivity_W_per_m_K": 1.1}, "structure": {"cell": {"a": 5.772, "b": 6.085, "c": 10.249, "beta": 124.9}, "sites": [["Ca", "4e", 0.2434, 0.0477, 0.7332], ["La", "2a", 0, 0, 0], ["Bi", "2d", 0.5, 0, 0.5], ["O", "4e", 0.1407, 0.0856, 0.2713], ["O", "4e", 0.2406, 0.6715, 0.0457], ["O", "4e", 0.4194, 0.2157, 0.09]], "relaxed_in": "r²SCAN", "starting_structure": "a guess, made by putting other elements into a known structure and scaling its cell"}, "ground_state": {"method": "r²SCAN", "program": "dft", "energy_above_hull_meV_per_atom": 53, "magnetic_order": "none"}, "notes_on_the_results": {"notes": ["The remaining notes are on the crystal's structure and ground state.", "The crystal lies 53 meV per atom above another structure of this formula, one from our own calculations in space group P2_1."]}, "run_times": {"this_property": ["r²SCAN relaxation in a fixed cell for the elastic constants, 9 runs (20 atoms, 72 k-points): from 8 s (1 step) to 23 s (5 steps) on 16 vCPUs, summing to 2.4 min."]}}